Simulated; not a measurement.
{"formula": "Fr2KHoCl6", "space_group": "Fm-3m", "property": "effective masses", "method": {"name": "r²SCAN+rVV10 without spin–orbit coupling or phonons, as the bare bands' conductivity masses, averaged over each edge's carriers at 300 K", "program": "Our DFT code and BoltzTraP2 26.3.1"}, "notes": ["The distance to the next band is the least at one k-point, among the states within 0.1 eV of the edge.", "Spin–orbit coupling on its heavy atoms can change the masses markedly.", "Real 4f levels, which are left out, can lie within the gap, and then take the place of a band edge.", "Spin–orbit coupling splits a degenerate valence top, and in our tests on nine cubic crystals made the holes' density-of-states mass 1.8 times lighter.", "The remaining notes are on the crystal's structure and ground state.", "Nearly all the compounds of Fr from which the hull is built are copies of like elements' compounds, so a missing competing phase is likelier than usual.", "Ho is calculated as trivalent, with its 4f electrons held in the core, so their moment and levels are left out. Its PAW file is pslibrary's, regenerated with an added f projector that was set by agreement with VASP.", "The gap in r²SCAN+rVV10 is usually too narrow, but the 4f levels that are left out, above all Pr's and Tb's, can really lie inside a wide gap, and make the real one narrower still.", "The ground state's values with spin–orbit coupling are our DFT code's without it, plus the changes that VASP finds in r²SCAN, since our DFT code can't add it with our PAW files that hold 4f electrons in the core."], "caution": "Some of these results are doubtful; see the notes after them.", "values": {"electron_mass_mₑ": 0.39, "electron_density_of_states_mass_mₑ": 0.39, "effective_density_of_conduction_states_at_300_K_per_cm3": 6.1e+18, "conduction_bottom_at": "Γ", "distance_to_the_next_conduction_band_eV": 0.11, "hole_mass_mₑ": 3.2, "hole_density_of_states_mass_mₑ": 11, "effective_density_of_valence_states_at_300_K_per_cm3": 9.4e+20, "valence_top_at": "Γ", "distance_to_the_next_valence_band_eV": 0.0}, "structure": {"cell": {"a": 11.077}, "sites": [["Fr", "8c", 0.25, 0.25, 0.25], ["K", "4a", 0, 0, 0], ["Ho", "4b", 0.5, 0.5, 0.5], ["Cl", "24e", 0.2652, 0, 0]], "relaxed_in": "r²SCAN+rVV10", "starting_structure": "a guess, made by putting other elements into another crystal's structure, with its cell estimated from like compounds, by learned potentials and a fit to DFT's volumes"}, "ground_state": {"method": "r²SCAN+rVV10", "program": "our DFT code", "energy_above_hull_meV_per_atom": 0, "magnetic_order_without_4f_moments": "none"}, "notes_on_the_results": {"notes": ["Three bands meet at the valence top, to within 5 meV."], "on_the_method": {"known_error": "We have no test on bands as narrow as its holes', whose masses depend strongly on the functional, and whose real carriers often hop as small polarons."}}, "run_times": {"this_property": ["Our DFT code, r²SCAN+rVV10 single point with band energies, 2 runs (10 atoms, 3×3×3 k-mesh): 30 s (bands at 18 k-points) and 38 s (bands at 16 k-points) on 4 vCPUs (Intel Xeon).", "Our DFT code, r²SCAN+rVV10 single point with band energies, 4 runs (10 atoms, 3×3×3 k-mesh): from 12 s (bands at 76 k-points) to 41 s (bands at 320 k-points) on 16 vCPUs, summing to 89 s.", "BoltzTraP2, band interpolation and Boltzmann transport (10 atoms, 11 bands, 166 irreducible k-points): 8 s on 4 vCPUs (AMD EPYC).", "Together these used 29 vCPU-minutes."]}}